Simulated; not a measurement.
{"material": "Fm-3m Pt(110) on F-43m SiGe(110)", "family": "metals on semiconductors and insulators", "design": {"substrate": "SiGe", "film": "Pt", "fit": 1}, "method": "One abrupt interface between two stoichiometric slabs in vacuum, at 0 K, with the film strained to the substrate. Indices are on the axes of each space group's standard setting. Each crystal was relaxed beforehand in r²SCAN+rVV10 in VASP. The learned potential PET-MAD ranked its faces and endings, and with D3 chose the arrangement, and but for magnetic metals and some other magnets set the film's thinning and inner displacements and each slab's far face, which DFT holds as they are. r²SCAN+rVV10 in our DFT code (PAW, 480 eV, dipole correction) relaxed up to 6 Å on each side of the interface, and the same atoms of each slab alone, for up to three pairs of endings. The values are those of the pair with the highest work of separation less the cost of its two cuts, which is the potential's less what the bare slabs gain in DFT. Band edges are those of the unstrained bulk crystals in HSE06, plus any spin–orbit shift from r²SCAN in VASP, lined up by the atoms' potentials in each slab's middle, and followed to the interface along any field there.", "check_against_measurements": {"summary": "The barriers were compared with published measurements on 249 pairs, whatever face was measured and with a pair's two barriers related by its measured gap, and were 0.45 eV off for electrons and 0.53 for holes (root mean square), with the largest misses on wide gaps. Their differences between two substrates under one metal beat predicting none, though for electrons only narrowly without the gaps of over 5 eV, but those between two metals on one substrate didn't: they were 0.44 eV off against 0.38, though 70% of those measured at 0.2 eV or more had the right sign. The works were compared with those of 62 pairs, mostly from liquid drops on ceramics or glass and then raised by 28% (the median by which the solid metals' calculated surface energies exceed their liquids' measured surface tensions), and were 0.76 J/m² too high on average, most of all on nitrides, SiC and diamond, and their differences were worse than predicting none (1.04 against 0.54 J/m²). The dipole is unchecked. Where two metals' barriers were calculated to differ by 0.65 eV or more, the measured difference was typically a third of that, so a ranking of metals is the calculation's, and may not hold in real contacts. The 25 electron barriers that were calculated at 0.6 eV or less, with 1.5 eV or more for holes, were 0.5 eV too low on average. About a fifth of the library was added after this comparison: most of its magnets, ordered alloys and semimetals, every crystal of over 24 atoms, and those with Pr, Nd or a noble gas. Eleven electron barriers with those metals, seven of them Cr's, were then 0.77 eV off, or 0.43 without Cr on BN, which was 2.2 eV too low. Three more were stopped unfinished.", "properties": {"electron barrier": {"bar": "missed, with an error in a change of substrate of 0.63 eV, against a bar of 0.40 and 1.31 for predicting no change", "least_change_taken_as_resolved": "0.65 eV"}, "hole barrier": {"bar": "missed, with an error in a change of substrate of 0.80 eV, against a bar of 0.40 and 1.71 for predicting no change", "least_change_taken_as_resolved": "0.8 eV"}}, "failed": {"a barrier's change between two metals on one substrate": "an error of 0.44 eV, against a bar of 0.40 and 0.38 for predicting no change", "work of separation": "an error in a change of 1.04 J/m², against a bar of 0.45 and 0.54 for predicting no change"}}, "known_limit": "Against measurements of liquid metals on crystals with a gap, this method's works of separation did worse than predicting no change. They are those of ideal, clean faces, and can be many times the measured ones, above all on diamond, SiC and nitrides. Our DFT code often warns that a k-mesh, which is shifted off Γ, lacks the crystal's symmetry. For 107 bulk crystals with that warning, the HSE06 gaps were within 0.1 eV of VASP's. Its effect on the slabs is untested.", "warnings": ["Nothing tests how far the two crystals would react in time, or whether this interface could be grown. Other faces, endings or oxygen contents can give very different values."], "caution": "Some of these results are doubtful; see the notes after them.", "substrate": {"formula": "SiGe", "space_group": "F-43m", "lattice_lengths_A": [5.53, 5.53, 5.53], "face": "(110)", "cells_in_the_ending": 1, "outer_planes_before_relaxing": "SiGe, SiGe at 2.0 Å", "on_the_relaxed_bare_face": "each element's outermost atom lies at a depth of 0.0 Å for Ge and 0.8 Å for Si", "hse06_gap_eV": 1.01, "r2scan_rvv10_gap_without_spin_orbit_coupling_eV": 0.72, "spin_orbit_coupling_included": true, "bare_ionisation_energy_eV": 5.18, "bare_electron_affinity_eV": 4.17}, "film": {"formula": "Pt", "space_group": "Fm-3m", "lattice_lengths_A": [3.935, 3.935, 3.935], "face": "(110)", "cells_in_the_ending": 1, "outer_planes_before_relaxing": "Pt, Pt at 1.4 Å, Pt at 2.8 Å", "note": "The lattice lengths are the unstrained crystal's, and the bare levels the strained film's.", "bare_work_function_eV": 5.45}, "fit": "2 cells of Pt(110) on 1 of SiGe(110), with [001] along [1-10], in 21.6 Å² and 44 atoms; the film is strained by −0.6% and −0.6% in the plane and +1.2% along its normal", "values": {"electron_barrier_eV": 1.01, "hole_barrier_eV": -0.01, "work_of_separation_J_per_m2": 5.07, "shortest_distance_across_A": 2.29, "interface_dipole_eV": 0.27}, "standard_errors": {"electron_barrier_eV": 0.2, "hole_barrier_eV": 0.2, "interface_dipole_eV": 0.2}, "definitions": {"electron_barrier_eV": "The substrate's conduction edge less the Fermi level.", "hole_barrier_eV": "The Fermi level less the substrate's valence edge.", "work_of_separation_J_per_m2": "The energy to part the interface into two relaxed slabs, with the film still strained.", "shortest_distance_across_A": "The shortest distance between an atom of the substrate and one of the film.", "interface_dipole_eV": "How far joining raises the film's levels against the substrate's, from where a common vacuum level puts them.", "standard_errors": "Rough allowances for tied endings, a field in a slab, charge in r²SCAN's bands or a semimetal's gap on the k-mesh. They aren't statistical, and leave out the method's own error."}, "search": ["the learned potential PET-MAD, with D3's dispersion, relaxed 32 placings, and has a work of separation of 4.47 J/m² for this one", "SiGe ends, before relaxing and in one cell of its face, in SiGe, SiGe at 2.0 Å", "the far face of SiGe, away from the interface, is capped with hydrogen, which the count of atoms includes"], "other_endings": [], "bonding": "shortest distance across 2.29 Å (Pt–Si, the film's atom first); contacts within 1.17 times their covalent radii and 0.7 Å of both atoms' shortest: Pt–Si 32.4 per nm² at 2.29–2.59 Å, Pt–Ge 23.1 per nm² at 2.56–2.95 Å", "structure": {"cell_A": [[3.911, 0.0, 0.0], [0.0, 5.53, 0.0], [0.0, 0.0, 48.0]], "symbols": "Ge Si Ge Si Ge Si Ge Si Ge Si Ge Si Ge Si Ge Si Ge Si Ge Si Ge Si Ge Si H H Pt Pt Pt Pt Pt Pt Pt Pt Pt Pt Pt Pt Pt Pt Pt Pt Pt Pt", "substrate_atoms": 26, "positions_from_the_learned_potential_A": [[1.96, 2.75, 7.8], [0.01, 1.4, 7.79], [0.01, 0.0, 9.72], [1.96, 4.15, 9.72], [1.96, 2.77, 11.68], [0.0, 1.38, 11.68], [0.0, 0.0, 13.63], [1.96, 4.15, 13.63], [1.96, 2.77, 15.59], [0.0, 1.38, 15.59], [0.0, 5.53, 17.54], [1.96, 4.15, 17.54], [1.96, 2.77, 19.5], [0.0, 1.38, 19.5], [0.0, 0.0, 21.45], [1.96, 4.15, 21.45], [1.96, 2.77, 23.41], [0.0, 1.38, 23.41], [3.9, 0.01, 25.4], [1.94, 4.2, 25.3], [2.02, 2.69, 27.07], [0.07, 1.36, 27.42], [1.78, 5.48, 28.99], [1.79, 2.97, 29.41], [1.96, 3.64, 6.55], [0.01, 0.52, 6.58], [3.76, 1.44, 41.45], [1.8, 2.82, 40.25], [3.75, 4.2, 38.75], [1.8, 2.82, 37.34], [3.75, 1.44, 35.96], [1.79, 2.82, 34.54], [3.75, 1.43, 33.1], [1.8, 2.79, 31.75], [3.71, 1.41, 29.9], [3.76, 4.2, 41.45], [1.8, 0.05, 40.25], [3.75, 1.44, 38.75], [1.8, 0.06, 37.34], [3.75, 4.2, 35.96], [1.79, 0.06, 34.51], [3.75, 4.21, 33.15], [1.8, 0.07, 31.64], [3.76, 4.17, 30.23]], "relaxed_positions_A": [[1.96, 2.75, 7.8], [0.01, 1.4, 7.79], [0.01, 0.0, 9.72], [1.96, 4.15, 9.72], [1.96, 2.77, 11.68], [0.0, 1.38, 11.68], [0.0, 0.0, 13.63], [1.96, 4.15, 13.63], [1.96, 2.77, 15.59], [0.0, 1.38, 15.59], [0.0, 5.53, 17.54], [1.96, 4.15, 17.54], [1.96, 2.77, 19.5], [0.0, 1.38, 19.5], [0.0, 0.0, 21.45], [1.96, 4.15, 21.45], [1.96, 2.77, 23.41], [0.0, 1.38, 23.41], [3.9, 0.05, 25.41], [1.95, 4.2, 25.32], [1.94, 2.78, 27.2], [-0.02, 1.4, 27.44], [1.93, 4.18, 29.27], [1.93, 1.54, 30.39], [1.96, 3.64, 6.55], [0.01, 0.52, 6.58], [3.88, 1.17, 41.95], [1.92, 2.55, 40.75], [3.87, 3.94, 39.25], [1.92, 2.56, 37.84], [3.87, 1.17, 36.46], [1.92, 2.55, 35.1], [3.88, 1.13, 33.6], [1.92, 2.57, 32.44], [3.89, 0.38, 29.56], [3.88, 3.94, 41.95], [1.92, -0.21, 40.75], [3.87, 1.17, 39.25], [1.92, -0.21, 37.84], [3.87, 3.94, 36.46], [1.92, -0.2, 35.0], [3.88, 3.97, 33.64], [1.92, -0.22, 31.99], [3.88, 3.21, 30.61]], "largest_force_eV_per_A": 0.032}, "notes_on_the_results": {"warnings": ["Alone, the slab of SiGe has states deep in its gap, as a face that isn't fully reconstructed does. Its bare levels, the dipole and the work may therefore be far from a real surface's, and so may the line-up where the crystals hardly bond.", "The Fermi level has reached r²SCAN's own valence band, whose carriers hold it back, so the barriers are less sure. The edges are read just behind the relaxed atoms.", "A negative barrier's size isn't reliable, since the edges were corrected after the charge had settled, and the k-mesh misses the band's extremum. It means that there is little or no barrier, and that the other is about the gap.", "The joined cell has rearranged, moving an atom of Si in SiGe by 2.8 Å and an atom of Pt in Pt by 1.5 Å, and another search could end elsewhere."]}, "run_times": ["structure search with the learned potential PET-MAD and D3 (44 atoms): 141 s on 16 vCPUs (AMD EPYC).", "r²SCAN+rVV10 potentials and edges of a bulk crystal in our DFT code (2 atoms): 3 s on 16 vCPUs (AMD EPYC).", "HSE06 band edges of a bulk crystal in our DFT code (2 atoms): 4 s on 16 vCPUs (AMD EPYC).", "r²SCAN+rVV10 relaxation of a slab in our DFT code, 3 runs (18 to 44 atoms): 21 to 266 s each on 16 vCPUs (AMD EPYC, Intel Xeon).", "r²SCAN+rVV10 single point of a slab in our DFT code, 3 runs (18 to 44 atoms): 11 to 57 s each on 16 vCPUs (AMD EPYC)."]}